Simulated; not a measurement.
{"formula": "Ra3Tc2O7", "space_group": "I4/mmm", "property": "effective masses", "method": {"name": "r²SCAN without spin–orbit coupling or phonons, as the bare bands' conductivity masses, averaged over each edge's carriers at 300 K", "program": "The DFT code and BoltzTraP2 26.3.1"}, "notes": ["A carrier's mass is the harmonic mean over directions.", "The distance to the next band is the least at one k-point, among the states within 0.1 eV of the edge.", "Spin–orbit coupling on its heavy atoms can change the masses markedly.", "The moments are held in their order, which a real crystal may have lost at 300 K. Another order, even of nearly the same energy, can halve or double a heavy mass.", "Values are capped at 50 mₑ. A heavier mass is only rough, and the interpolation's noise can make it far too light.", "The remaining notes are on the crystal's structure and ground state.", "Nearly all the compounds of Ra from which the hull is built are copies of like elements' compounds, so a missing competing phase is likelier than usual.", "r²SCAN can choose the wrong magnetic order, or give one to a crystal that really has none."], "caution": "Some of these results are doubtful; see the notes after them.", "structure": {"cell": {"a": 4.083, "c": 22.07}, "sites": [["Ra", "2a", 0, 0, 0], ["Ra", "4e", 0, 0, 0.1838], ["Tc", "4e", 0, 0, 0.4061], ["O", "2b", 0, 0, 0.5], ["O", "4e", 0, 0, 0.315], ["O", "8g", 0, 0.5, 0.0946]], "relaxed_in": "r²SCAN", "starting_structure": "a guess, made by putting other elements into another crystal's structure, with its cell estimated from like compounds, by learned potentials and a fit to DFT's volumes"}, "values": {"electron_mass_mₑ": 0.37, "electron_masses_by_direction_mₑ": {"in the ab plane": 0.25, "along c": "over 50"}, "electron_density_of_states_mass_mₑ": 1.5, "effective_density_of_conduction_states_at_300_K_per_cm3": 4.6e+19, "distance_to_the_next_conduction_band_of_its_spin_eV": 0.0, "hole_mass_mₑ": 4.7, "hole_masses_by_direction_mₑ": {"in the ab plane": 3.5, "along c": 18}, "hole_density_of_states_mass_mₑ": 5.7, "effective_density_of_valence_states_at_300_K_per_cm3": 3.5e+20, "distance_to_the_next_valence_band_of_its_spin_eV": 0.0}, "ground_state": {"method": "r²SCAN", "program": "dft", "energy_above_hull_meV_per_atom": 7, "magnetic_order": "antiferromagnetic"}, "notes_on_the_results": {"notes": ["Electrons: 0.25 mₑ in the ab plane and over 27000 along c, with a harmonic mean of 0.37. Their density-of-states mass, with all bands and valleys, is 1.50 mₑ. Two bands of one spin meet at the edge, to within 5 meV.", "The gap of these bands, 1.42 eV, is well under HSE06's, 2.69, so a light band's mass is probably too light.", "The magnetic cell is twice as large as the crystal's primitive cell. That folds the bands, so the next band can be the same one, brought from another wavevector.", "The remaining notes are on the crystal's structure and ground state.", "Without a U, the gap in r²SCAN of a compound with moments on an open d shell can be several times too narrow."], "on_the_method": {"known_error": "We have no test on magnets or on bands as narrow as its holes', whose masses depend strongly on the functional, and whose real carriers often hop as small polarons."}}, "run_times": {"this_property": ["r²SCAN single point with band energies, 7 runs (24 atoms, 100 k-points, spin-polarised): from 15 s (bands at 1 k-point) to 4.3 min (bands at 320 k-points) on 16 vCPUs, summing to 16 min.", "BoltzTraP2, band interpolation and Boltzmann transport (24 atoms, 24 bands, 717 irreducible k-points): 24 s on 4 vCPUs (Intel Xeon).", "Together these used 4.2 vCPU-hours."]}}